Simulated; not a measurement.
{"material": "amorphous As₃₈S₆₂", "family": "chalcogenide glasses", "design": {"Ge": 0, "As": 38, "Sb": 0, "Si": 0, "Ga": 0, "chalcogens": {"S": 100}}, "nominal_atomic_percent": {"As": 38, "S": 62.0}, "method": "One small cell of this glass, which a learned potential quenched from the melt. r²SCAN-D3 in the DFT code relaxed the atoms without spin, in a cell whose volume the potential had set, and HSE06 was run on the result. A gap lies between a cell's highest filled and lowest empty levels at Γ. The gap without tail states leaves about four orbitals per hundred atoms out of each band. The formation energy is from the elements' crystals, with no correction. The quench is many orders of magnitude faster than any real melt's, and the glass has no hydrogen or pores, so a deposited film may be denser or lighter. This composition may crystallise or unmix when it is really melted. In tests r²SCAN-D3 lowered the potential's resting cells by 20 to 75 meV/atom, so the potential's structures are approximate.", "check_against_measurements": "None of these values has been checked against measurements.", "atoms_in_the_cell": {"As": 30, "S": 49}, "shows_crystalline_order": false, "formation_energy_ev_per_atom": -0.065, "r2scan_gap_ev": 1.677, "r2scan_gap_without_tail_states_ev": 2.144, "hse06_gap_ev": 2.252, "hse06_gap_without_tail_states_ev": 2.766, "relaxation": {"converged": true, "steps": 22, "energy_change_ev": -1.093, "largest_force_left_ev_per_angstrom": 0.049}, "structure_from_the_learned_potential": {"cubic_cell_side_angstrom": 12.93, "positions_angstrom": {"As": [[8.317, 10.566, 10.008], [6.47, 9.65, 7.468], [10.854, 9.029, 11.951], [7.758, 0.345, 12.009], [12.515, 5.875, 8.178], [11.803, 10.664, 5.344], [3.543, 9.047, 0.128], [9.576, 4.201, 8.061], [3.591, 6.541, 10.685], [9.375, 9.349, 3.367], [8.039, 2.411, 5.427], [4.542, 2.535, 4.714], [12.567, 3.537, 11.163], [1.104, 1.964, 1.352], [5.946, 4.959, 9.356], [3.681, 5.807, 4.681], [1.153, 5.722, 0.337], [4.214, 9.907, 5.109], [7.598, 6.33, 3.058], [5.738, 3.013, 0.469], [1.288, 0.262, 7.387], [3.39, 10.752, 9.863], [1.056, 7.241, 3.102], [5.664, 6.503, 6.097], [10.766, 0.378, 0.924], [1.827, 3.49, 6.973], [1.776, 12.626, 10.404], [1.43, 8.194, 6.257], [8.885, 6.384, 10.406], [10.532, 0.818, 6.17]], "S": [[10.446, 10.895, 10.708], [8.487, 6.223, 8.167], [8.753, 10.208, 1.271], [8.78, 8.67, 12.871], [4.275, 6.902, 12.815], [10.764, 7.623, 10.161], [11.589, 9.828, 3.228], [0.16, 11.991, 8.946], [8.497, 0.172, 5.368], [11.993, 5.212, 12.584], [2.845, 0.989, 8.905], [7.909, 2.676, 7.72], [4.309, 11.978, 6.119], [1.555, 2.727, 12.155], [7.589, 5.634, 5.22], [1.112, 10.375, 5.647], [9.737, 1.471, 12.165], [7.915, 12.775, 9.8], [0.707, 7.895, 0.963], [0.633, 7.935, 8.345], [0.91, 4.817, 9.715], [3.583, 8.687, 6.94], [6.335, 1.408, 2.026], [4.935, 4.718, 7.304], [2.253, 9.265, 11.157], [6.34, 2.021, 11.457], [6.459, 9.465, 5.211], [2.276, 2.441, 4.977], [1.127, 12.611, 0.956], [0.053, 2.164, 7.503], [10.254, 2.85, 5.156], [7.663, 4.296, 0.427], [4.154, 4.323, 10.598], [0.976, 5.052, 2.51], [8.666, 10.153, 7.802], [11.799, 2.274, 1.578], [3.366, 7.482, 3.196], [8.327, 4.271, 2.349], [11.977, 12.832, 4.669], [5.511, 9.931, 12.27], [5.524, 7.171, 9.667], [4.716, 4.356, 3.322], [4.736, 11.657, 11.456], [12.476, 12.327, 12.64], [9.618, 4.21, 10.322], [0.531, 5.175, 6.189], [9.714, 7.151, 3.014], [4.554, 1.044, 2.968], [5.707, 11.825, 7.591]]}}, "structure_relaxed_by_dft": {"cubic_cell_side_angstrom": 12.93, "positions_angstrom": {"As": [[8.53, 10.629, 9.879], [6.708, 9.902, 7.456], [10.944, 8.972, 11.814], [7.896, 0.3, 11.958], [12.559, 5.957, 8.213], [11.643, 10.45, 5.354], [3.441, 8.997, 0.468], [9.367, 4.491, 7.538], [3.657, 6.609, 10.867], [9.5, 9.107, 3.325], [7.895, 2.404, 5.207], [4.393, 2.581, 4.61], [12.503, 3.508, 11.064], [1.128, 1.99, 1.399], [5.968, 5.031, 9.404], [3.642, 5.818, 4.707], [0.931, 5.73, 0.174], [4.277, 10.237, 5.073], [7.513, 6.217, 2.988], [5.561, 2.795, 0.374], [1.624, 0.211, 7.454], [3.895, 10.654, 10.203], [0.96, 7.017, 3.111], [5.597, 6.587, 6.168], [10.735, 0.442, 0.996], [1.685, 3.404, 6.925], [2.406, 12.668, 10.473], [1.533, 8.298, 6.26], [8.994, 6.214, 10.334], [10.2, 0.632, 6.118]], "S": [[10.578, 10.949, 10.751], [8.25, 6.445, 8.185], [8.845, 10.021, 1.281], [8.871, 8.609, 12.764], [3.995, 6.79, 0.177], [10.547, 7.814, 9.905], [11.721, 9.528, 3.289], [0.771, 11.854, 9.113], [8.092, 0.159, 5.337], [11.745, 5.113, 12.497], [3.159, 1.174, 8.871], [7.875, 2.828, 7.52], [4.602, 12.281, 5.999], [1.501, 2.886, 12.224], [7.493, 5.653, 5.181], [0.939, 10.457, 5.736], [9.729, 1.622, 12.276], [8.131, 12.85, 9.742], [0.415, 7.818, 1.077], [0.854, 7.929, 8.373], [0.944, 4.83, 9.693], [3.578, 9.072, 6.924], [6.204, 1.312, 2.012], [4.78, 4.894, 7.404], [2.31, 9.594, 11.517], [6.25, 1.781, 11.392], [6.489, 9.721, 5.219], [2.134, 2.416, 4.864], [1.08, 12.663, 1.067], [0.065, 1.924, 7.47], [10.155, 2.586, 4.935], [7.419, 4.196, 0.329], [4.213, 4.415, 10.767], [1.07, 4.916, 2.306], [8.893, 10.484, 7.613], [11.889, 2.221, 1.848], [3.274, 7.537, 3.316], [8.256, 4.218, 2.165], [11.571, 12.575, 4.595], [5.551, 9.571, 12.73], [5.679, 7.206, 9.943], [4.633, 4.414, 3.253], [5.149, 11.418, 11.963], [12.478, 12.512, 12.677], [9.865, 4.177, 9.755], [0.255, 5.033, 6.203], [9.688, 6.948, 2.839], [4.358, 1.06, 2.865], [5.564, 11.937, 7.766]]}}, "run_times": ["a learned potential's quench at 0.5 K/ps in LAMMPS, 4 melts to a run, 4 runs (400 atoms): 4,332 to 5,053 s each on 4 vCPUs (AMD EPYC, Intel Xeon).", "a learned potential's quench of 6 small cells in LAMMPS (79 atoms): 209 s on 4 vCPUs (Intel Xeon).", "r²SCAN-D3 relaxation, 6 runs (79 atoms): 98 to 301 s each on 16 vCPUs (AMD EPYC, Intel Xeon).", "r²SCAN-D3 single point, 6 runs (79 atoms): 7 to 14 s each on 16 vCPUs (AMD EPYC).", "HSE06 single point, 6 runs (79 atoms): 19 to 25 s each on 16 vCPUs (AMD EPYC)."]}